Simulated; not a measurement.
{"series": "Co clusters on bare TiN(111), ending in Ti", "what_changes": "the number of atoms", "about": "These values are gathered from the members' own records, and the series may have further members that aren't given here. A pair of members is compared in the methods that have both. The methods disagree on it if two put it in opposite orders, each by more than any stated margin, and it's otherwise too close to tell if one is within that margin. Signs are counted likewise. A percentage is null where the mean size is within the margin. Agreement between methods doesn't show that they're right.", "quantities": [{"quantity": "binding of the last atom, against a lone adatom, in eV", "methods_and_checks": ["Slab DFT in our DFT code, on the lowest flat and heaped clusters that a search with learned potentials and DFT found. Each semilocal method relaxed those, and any hybrid's or VASP's values are single points. A positive binding is a gain. One that breaks or much stretches a bond of the slab counts as reacted, and is used only where no other was found, or where most clusters react. A cluster is heaped if an atom sits on top of others, or stands over 1.2 Å above one and clearly further from the slab, so an upright one counts. Any other is called flat, and can be tilted, puckered or even three-dimensional. Either may be a saddle. This method missed our own marks against measurements. In r²SCAN+rVV10, dimers' binding on metals had a median error of 47% (0.09 eV; always guessing the measured median gives 34%), too strong in 6 of 14, with the right sign in 10 of 11 changes over 0.1 eV. Lone atoms' binding, nearly all on metals, had a median error of 26% (0.53 eV; always guessing the measured median gives 15%), too strong in 21 of 26, with the right sign in 48 of 62 changes over 0.1 eV. Whether the flat cluster of six is the lower gave the observed wetting in 50 of 59 pairs, and wrongly said 'wets' in 9 and 'does not wet' in 0, while guessing that metals alone are wetted gets 50. No nitride, silica or passivated face was among these. The search can miss a form's lowest cluster, and the slab, its mesh or a sheet's cell can be too small. A search of twice the effort from another seed, on 25 random pairs whose surface mostly stays intact, ended over 0.1 eV lower for 8 of 129 structures and as much higher for 1 (by at most 1.2 eV, or 11% of that one's binding against free atoms). It found 6 forms that the first hadn't, and missed 3. With a denser mesh (and a metal one layer thicker) or a wider sheet, the binding per atom of 12 clusters of four against free atoms moved by at most 0.09 eV (2%). Heaped less flat moved by at most 0.11 eV (10% of its mean size), but for one case whose new search missed the lowest heap, by 2.0 eV."], "members": [{"member": "2 atoms", "note": "Its own record lists doubts.", "PBEsol": 0.13, "r²SCAN+rVV10": 0.23, "RPBE": 0.08}, {"member": "3 atoms", "note": "Its own record lists doubts.", "PBEsol": 0.3, "r²SCAN+rVV10": 0.59, "RPBE": 0.22}, {"member": "4 atoms", "note": "Its own record lists doubts.", "PBEsol": 0.23, "r²SCAN+rVV10": 0.47, "RPBE": 0.25}, {"member": "5 atoms", "note": "Its own record lists doubts.", "PBEsol": 0.63, "r²SCAN+rVV10": 0.54, "RPBE": 0.47}, {"member": "6 atoms", "note": "Its own record lists doubts.", "PBEsol": 0.71, "r²SCAN+rVV10": 0.63, "RPBE": 0.56}], "agreement": {"margin": 0.05, "r²SCAN+rVV10 against PBEsol": {"on_each_member's_sign": {"agree": 5, "disagree": 0}, "on_each_pair's_order": {"agree": 8, "disagree": 0, "too_close_to_tell": 2}, "mean_difference": 0.092, "mean_absolute_difference_as_percent_of_the_mean_size": 40.0, "mean_absolute_difference_in_changes_between_members_as_percent_of_their_mean_size": 69.2}, "RPBE against PBEsol": {"on_each_member's_sign": {"agree": 5, "disagree": 0}, "on_each_pair's_order": {"agree": 9, "disagree": 0, "too_close_to_tell": 1}, "mean_difference": -0.084, "mean_absolute_difference_as_percent_of_the_mean_size": 23.0, "mean_absolute_difference_in_changes_between_members_as_percent_of_their_mean_size": 29.5}}}, {"quantity": "energy per atom over the bulk metal, in eV", "methods_and_checks": ["Slab DFT in our DFT code, on the lowest flat and heaped clusters that a search with learned potentials and DFT found. Each semilocal method relaxed those, and any hybrid's or VASP's values are single points. A positive binding is a gain. One that breaks or much stretches a bond of the slab counts as reacted, and is used only where no other was found, or where most clusters react. A cluster is heaped if an atom sits on top of others, or stands over 1.2 Å above one and clearly further from the slab, so an upright one counts. Any other is called flat, and can be tilted, puckered or even three-dimensional. Either may be a saddle. This method missed our own marks against measurements. In r²SCAN+rVV10, dimers' binding on metals had a median error of 47% (0.09 eV; always guessing the measured median gives 34%), too strong in 6 of 14, with the right sign in 10 of 11 changes over 0.1 eV. Lone atoms' binding, nearly all on metals, had a median error of 26% (0.53 eV; always guessing the measured median gives 15%), too strong in 21 of 26, with the right sign in 48 of 62 changes over 0.1 eV. Whether the flat cluster of six is the lower gave the observed wetting in 50 of 59 pairs, and wrongly said 'wets' in 9 and 'does not wet' in 0, while guessing that metals alone are wetted gets 50. No nitride, silica or passivated face was among these. The search can miss a form's lowest cluster, and the slab, its mesh or a sheet's cell can be too small. A search of twice the effort from another seed, on 25 random pairs whose surface mostly stays intact, ended over 0.1 eV lower for 8 of 129 structures and as much higher for 1 (by at most 1.2 eV, or 11% of that one's binding against free atoms). It found 6 forms that the first hadn't, and missed 3. With a denser mesh (and a metal one layer thicker) or a wider sheet, the binding per atom of 12 clusters of four against free atoms moved by at most 0.09 eV (2%). Heaped less flat moved by at most 0.11 eV (10% of its mean size), but for one case whose new search missed the lowest heap, by 2.0 eV."], "members": [{"member": "2 atoms", "note": "Its own record lists doubts.", "PBEsol": 0.57, "r²SCAN+rVV10": 0.6, "RPBE": 0.35}, {"member": "3 atoms", "note": "Its own record lists doubts.", "PBEsol": 0.49, "r²SCAN+rVV10": 0.44, "RPBE": 0.29}, {"member": "4 atoms", "note": "Its own record lists doubts.", "PBEsol": 0.47, "r²SCAN+rVV10": 0.4, "RPBE": 0.25}, {"member": "5 atoms", "note": "Its own record lists doubts.", "PBEsol": 0.38, "r²SCAN+rVV10": 0.35, "RPBE": 0.19}, {"member": "6 atoms", "note": "Its own record lists doubts.", "PBEsol": 0.3, "r²SCAN+rVV10": 0.31, "RPBE": 0.13}], "agreement": {"margin": 0.04, "r²SCAN+rVV10 against PBEsol": {"on_each_member's_sign": {"agree": 5, "disagree": 0}, "on_each_pair's_order": {"agree": 8, "disagree": 0, "too_close_to_tell": 2}, "mean_difference": -0.022, "mean_absolute_difference_as_percent_of_the_mean_size": 8.6, "mean_absolute_difference_in_changes_between_members_as_percent_of_their_mean_size": 40.0}, "RPBE against PBEsol": {"on_each_member's_sign": {"agree": 5, "disagree": 0}, "on_each_pair's_order": {"agree": 9, "disagree": 0, "too_close_to_tell": 1}, "mean_difference": -0.2, "mean_absolute_difference_as_percent_of_the_mean_size": 45.2, "mean_absolute_difference_in_changes_between_members_as_percent_of_their_mean_size": 20.0}}}, {"quantity": "heaped less flat, for the whole cluster (positive if flat is lower), in eV", "methods_and_checks": ["Slab DFT in our DFT code, on the lowest flat and heaped clusters that a search with learned potentials and DFT found. Each semilocal method relaxed those, and any hybrid's or VASP's values are single points. A positive binding is a gain. One that breaks or much stretches a bond of the slab counts as reacted, and is used only where no other was found, or where most clusters react. A cluster is heaped if an atom sits on top of others, or stands over 1.2 Å above one and clearly further from the slab, so an upright one counts. Any other is called flat, and can be tilted, puckered or even three-dimensional. Either may be a saddle. This method missed our own marks against measurements. In r²SCAN+rVV10, dimers' binding on metals had a median error of 47% (0.09 eV; always guessing the measured median gives 34%), too strong in 6 of 14, with the right sign in 10 of 11 changes over 0.1 eV. Lone atoms' binding, nearly all on metals, had a median error of 26% (0.53 eV; always guessing the measured median gives 15%), too strong in 21 of 26, with the right sign in 48 of 62 changes over 0.1 eV. Whether the flat cluster of six is the lower gave the observed wetting in 50 of 59 pairs, and wrongly said 'wets' in 9 and 'does not wet' in 0, while guessing that metals alone are wetted gets 50. No nitride, silica or passivated face was among these. The search can miss a form's lowest cluster, and the slab, its mesh or a sheet's cell can be too small. A search of twice the effort from another seed, on 25 random pairs whose surface mostly stays intact, ended over 0.1 eV lower for 8 of 129 structures and as much higher for 1 (by at most 1.2 eV, or 11% of that one's binding against free atoms). It found 6 forms that the first hadn't, and missed 3. With a denser mesh (and a metal one layer thicker) or a wider sheet, the binding per atom of 12 clusters of four against free atoms moved by at most 0.09 eV (2%). Heaped less flat moved by at most 0.11 eV (10% of its mean size), but for one case whose new search missed the lowest heap, by 2.0 eV."], "members": [{"member": "4 atoms", "note": "Its own record lists doubts.", "PBEsol": 1.63, "r²SCAN+rVV10": 1.62, "RPBE": 1.45}, {"member": "5 atoms", "note": "Its own record lists doubts.", "PBEsol": 1.66, "r²SCAN+rVV10": 1.55, "RPBE": 1.52}, {"member": "6 atoms", "note": "Its own record lists doubts.", "PBEsol": 1.72, "RPBE": 1.53}], "agreement": {"margin": 0.05, "RPBE against PBEsol": {"on_each_member's_sign": {"agree": 3, "disagree": 0}, "on_each_pair's_order": {"agree": 1, "disagree": 0, "too_close_to_tell": 2}, "mean_difference": -0.17, "mean_absolute_difference_as_percent_of_the_mean_size": 10.2, "mean_absolute_difference_in_changes_between_members_as_percent_of_their_mean_size": 55.6}, "r²SCAN+rVV10 against PBEsol": {"on_each_member's_sign": {"agree": 2, "disagree": 0}, "on_each_pair's_order": {"agree": 0, "disagree": 0, "too_close_to_tell": 1}, "mean_difference": -0.06, "mean_absolute_difference_as_percent_of_the_mean_size": 3.6, "mean_absolute_difference_in_changes_between_members_as_percent_of_their_mean_size": null}}}]}